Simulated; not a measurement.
{"title": "Diffusion of Sb through NbSi₂, as an interstitial", "series": ["Guests in NbSi₂, between the sites", "Sb in silicides, between the sites"], "method": "Plane-wave PAW DFT in our DFT code, in a neutral periodic cell of the ideal crystal, of fixed size, at 0 K, with no zero-point energy or spin–orbit coupling. The learned potential PET-OMat-S 1.0 proposed starting structures, and gives none of the values. r²SCAN relaxed them with quicker settings: a 2×2×2 k-mesh, a smearing of 0.2 eV, coarser grids, larger cores for a host's late metals, and plane waves that fade out around 390 eV. r²SCAN's energies are single points at those structures, on a 5×5×5 mesh (interpolated from a coarser one) with that cutoff at 390 eV and a search for lower electronic and magnetic states, and are extrapolated from a smearing of 0.1 eV to none. PBEsol, RPBE and optB86b-vdW gave single points on the coarse mesh, with spin only where r²SCAN has moments and with those structures stretched to each one's own lattice, and take r²SCAN's correction for the mesh.", "search": "Since a low form had been set aside, a wider search let a displaced atom go about 6.2 Å from the guest, in place of 4.7. That one isn't kept. In the one that is, the potential found 21 forms and tried 100 paths between them. Over all the searches, r²SCAN made 63 relaxations, screened the saddles that could matter by single points, and made 52 climbing-image elastic bands, from bent starts. No saddle's vibrations were calculated. The search lets the guest push out a host atom that stays near, but adds no other defect to the ideal crystal. This is diffusion through the perfect lattice, while in a real film grain boundaries are often much faster.", "definitions": "The migration barrier is the highest saddle of the lowest path found on which the guest can travel without end, over the defect's lowest form. The highest saddle over the guest's own element is the solution energy plus the barrier. The guest comes from rhombohedral Sb. A relaxation volume is by how much the defect would swell the crystal at a fixed shape (which the bulk modulus also assumes), and directions are on the conventional cell's three axes.", "known_errors": "Interstitials' barriers in compounds haven't been checked against measurements. In tests, a final mesh 1.6 times as dense moved 9 barriers by 0.01 eV on average (0.4% of their size, and 0.03 eV at most), and 21 vacancies' formation energies by 0.03 eV on average (1.4% of their size, and 0.13 eV at most). Cells of twice the size moved 14 barriers by 0.09 eV on average (3.0% of their size, and 0.39 eV at most), and 12 vacancies' formation energies by 0.07 eV on average (2.3% of their size, and 0.29 eV at most). VASP in our DFT code's place moved 7 barriers by 0.01 eV on average (0.3% of their size, and 0.02 eV at most), and 4 vacancies' formation energies by 0.01 eV on average (0.3% of their size, and 0.02 eV at most). The search can miss a lower path or form. Of 53 routes that a test searched again, twice as hard and with other potentials, 4 ended with a saddle or a resting form over 0.1 eV lower, and 2 with one that much higher, by up to 23% of the barrier. ", "host": {"name": "NbSi₂", "structure": "CrSi₂ type", "space_group": "P6_222 (180)", "r²SCAN lattice constants, Å": [4.795, 4.795, 6.582], "r²SCAN bulk modulus, GPa": 185, "supercell": "162 sites, at least 13.16 Å from their images", "formation energy, eV per atom": {"r²SCAN": -0.54, "PBEsol": -0.66, "RPBE": -0.53, "optB86b-vdW": -0.53}, "r²SCAN mean Bader charges, e": {"Nb": 0.9, "Si": -0.45}, "r²SCAN chemical potentials, in eV from the pure elements'": {"Nb-rich": {"Nb": 0.0, "Si": -0.8}, "Si-rich": {"Nb": -1.61, "Si": 0.0}}}, "values": {"migration barrier, eV": {"r²SCAN": 2.44, "PBEsol": 2.37, "RPBE": 2.27, "optB86b-vdW": 2.32}, "solution energy, eV": {"r²SCAN": 4.49, "PBEsol": 4.45, "RPBE": 4.49, "optB86b-vdW": 4.4}, "highest saddle over the guest's own element, eV": {"r²SCAN": 6.93, "PBEsol": 6.82, "RPBE": 6.75, "optB86b-vdW": 6.72}, "directions": "That barrier is for travel along [0 0 1] or any equivalent.", "migration barrier in all three dimensions, eV": {"r²SCAN": 2.77, "PBEsol": 2.83, "RPBE": 2.66, "optB86b-vdW": 2.7}, "agreement": "r²SCAN, PBEsol, RPBE and optB86b-vdW put the migration barrier from 2.27 to 2.44 eV, a spread of 7% of r²SCAN's value."}, "rates": {"about": "Each is log₁₀ of a rate in s⁻¹, as ν exp(−E/kT) with that functional's energy. ν is 4.1 THz, the frequency in a sine-shaped well of the limiting hop's r²SCAN height, length and mass. That leaves out the entropy and the number of equivalent hops, which can add two or more decades, and an error of 0.1 eV is 0.75 decades at 400 °C.", "one interstitial's passages over the highest saddle": {"100 °C": {"r²SCAN": -20.4, "PBEsol": -19.4, "RPBE": -18.0, "optB86b-vdW": -18.7}, "400 °C": {"r²SCAN": -5.7, "PBEsol": -5.1, "RPBE": -4.3, "optB86b-vdW": -4.8}, "800 °C": {"r²SCAN": 1.1, "PBEsol": 1.5, "RPBE": 2.0, "optB86b-vdW": 1.7}}}, "the lowest form, in r²SCAN": {"form": "The guest is on a site of Si, 0.07 Å from its centre. Empty or shared site: Si (2.8 Å from the guest). An atom of Si (3.0 Å from the guest) lies off the sites, 2.26 Å from an atom of Si. An atom of Si (3.7 Å from the guest) lies off the sites, 2.24 Å from an atom of Si.", "guest's nearest atoms' distances, Å": {"Nb": [2.7, 2.71, 2.81, 2.82, 2.87], "Si": [2.71, 2.72, 2.8, 2.92, 3.04, 3.22, 3.22, 3.36, 3.41]}, "guest's moment, μB": 0.0, "relaxation volume, Å³": 26.3, "atoms around the guest (x y z from it, Å)": "Nb -1.21 0.68 2.31; Si 0.07 1.43 -2.29; Nb 0.05 -1.50 -2.25; Si 1.28 -0.69 2.30; Si 2.44 1.37 0.01; Nb 0.06 2.81 0.02; Nb 2.44 -1.42 0.02; Nb -2.45 -1.49 0.03; Si -0.06 -2.92 0.00; Si -2.29 1.95 0.39; Si 1.22 1.98 2.22; Si 2.36 0.00 -2.19; Si -1.20 -2.21 2.22; Si -2.26 -0.51 -2.50"}, "the highest saddle, in r²SCAN": {"on a hop in which": "an atom of Si moves 2.24 Å, an atom of Si moves 1.76 Å and the guest moves 1.73 Å", "guest's nearest atoms' distances, Å": {"Si": [2.51, 2.52, 2.52, 2.57, 3.24], "Nb": [2.6, 2.61, 2.86, 3.15]}, "guest's Bader charge, e": -0.42, "guest's Bader volume, Å³": 19.3, "guest's moment, μB": 0.0, "relaxation volume, Å³": 29.2, "atoms around the guest (x y z from it, Å)": "Si -1.08 1.38 1.80; Si -1.96 -1.17 -1.08; Si 1.83 -0.34 -1.71; Si -0.29 -2.09 1.47; Nb -1.76 1.67 -0.94; Nb 2.13 -0.57 1.39; Nb 0.78 -2.60 -0.92; Nb -2.82 -0.48 1.32; Si 0.83 3.00 -0.89; Si 1.98 2.31 1.31; Si -1.58 0.23 -3.11"}, "path": {"about": "Energies here are r²SCAN's with the quicker settings, over form A, which is the lowest with the final ones. These hops can be repeated without end, and each round advances the guest by 2.19 Å along [0 0 1] on average.", "forms": {"A": {"energy, eV": 0.0, "form": "The guest is on a site of Si, 0.07 Å from its centre. Empty or shared site: Si (2.8 Å from the guest). An atom of Si (3.0 Å from the guest) lies off the sites, 2.26 Å from an atom of Si. An atom of Si (3.7 Å from the guest) lies off the sites, 2.24 Å from an atom of Si."}, "B": {"energy, eV": 0.45, "form": "The guest is on a site of Si, 0.04 Å from its centre. Empty or shared site: Si (2.6 Å from the guest). An atom of Si (3.3 Å from the guest) lies off the sites, 2.24 Å from an atom of Si. An atom of Si (3.3 Å from the guest) lies off the sites, 2.24 Å from an atom of Si."}, "C": {"energy, eV": 0.36, "form": "The guest is on a site of Si, 0.02 Å from its centre. An atom of Si (3.5 Å from the guest) lies off the sites, 2.22 Å from an atom of Si."}, "D": {"energy, eV": 2.36, "form": "The guest lies off the sites, 1.71 Å from the nearest. Empty or shared sites: Si (1.7 Å from the guest), Si (1.7 Å from the guest), Si (1.7 Å from the guest), Si (1.7 Å from the guest). An atom of Si (2.5 Å from the guest) lies off the sites, 2.36 Å from an atom of Si. An atom of Si (2.5 Å from the guest) lies off the sites, 2.36 Å from an atom of Si. An atom of Si (2.5 Å from the guest) lies off the sites, 2.36 Å from an atom of Si. An atom of Si (2.5 Å from the guest) lies off the sites, 2.36 Å from an atom of Si."}}, "hops": [{"from": "B", "to": "C", "in which": "an atom of Si moves 1.48 Å, an atom of Si moves 1.43 Å and an atom of Si moves 1.05 Å", "top, eV": 0.75}, {"from": "C", "to": "D", "in which": "an atom of Si moves 2.24 Å, an atom of Si moves 1.76 Å and the guest moves 1.73 Å", "top, eV": 2.45}, {"from": "D", "to": "C", "in which": "an atom of Si moves 2.24 Å, an atom of Si moves 1.76 Å and the guest moves 1.73 Å", "top, eV": 2.45}, {"from": "C", "to": "B", "in which": "an atom of Si moves 1.48 Å, an atom of Si moves 1.43 Å and an atom of Si moves 1.05 Å", "top, eV": 0.75}]}, "run_times": ["r²SCAN relaxation of the perfect supercell, in our DFT code (162 atoms): 75 s on 16 vCPUs (AMD EPYC).", "r²SCAN single points at the full cutoff, on the fine mesh with a search for lower electronic states, and on the coarse mesh, in our DFT code, 4 runs (162 to 163 atoms): 32 to 44 s each on one H100.", "single points in PBEsol, RPBE, optB86b-vdW, in our DFT code, 2 runs (162 to 163 atoms): 15 to 20 s each on one H100.", "relaxations of a reference crystal or molecule in each functional, in our DFT code, 8 runs (1 to 9 atoms): 5 to 56 s each on 8 vCPUs (AMD EPYC).", "a search for forms and paths with the learned potential PET-OMat-S 1.0, which only proposes structures, 2 runs (163 atoms): 1,548 to 2,513 s each on 8 vCPUs (AMD EPYC, Intel Xeon).", "a stretch of the search for the lowest path, which is many r²SCAN relaxations and elastic bands, in our DFT code, 2 runs (163 atoms): 752 to 1,062 s each on one H100."]}